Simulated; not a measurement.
{"formula": "Ti10Sn6Sb", "space_group": "P-31m", "property": "altermagnetism and spin splitting", "method": {"name": "r²SCAN", "program": "dft", "known_error": "Its classing of a given order agreed with a second analysis for all 137 antiferromagnets in our tests, so it is as sure as the calculated order and structure."}, "notes": ["The values leave out spin–orbit coupling."], "caution": "The crystal's structure or ground state is in some doubt; see the notes after the results.", "structure": {"cell": {"a": 8.189, "c": 5.589}, "sites": [["Ti", "2c", "1/3", "2/3", 0], ["Ti", "2d", "1/3", "2/3", 0.5], ["Ti", "6k", 0.2668, 0, 0.2736], ["Sn", "6k", 0.3893, 0, 0.7558], ["Sb", "1a", 0, 0, 0]], "relaxed_in": "r²SCAN", "starting_structure": "a guess, made by putting other elements into another crystal's structure, and relaxing or resizing it with learned potentials"}, "values": {"is_altermagnet": false, "largest_spin_moment_within_a_sphere_μB": 0.44}, "ground_state": {"method": "r²SCAN", "program": "dft", "energy_above_hull_meV_per_atom": 0, "magnetic_order": "antiferromagnetic"}, "notes_on_the_results": {"notes": ["In the calculated order, spins are parallel out to 4.73 Å, and opposed in all of the Ti1–Ti1 pairs at 5.59 Å and in all at 7.32 Å. An element's sites are numbered as they come in the structure. The real crystal's pattern can be another.", "It isn't an altermagnet, since a translation takes one spin's atoms to the other's, which makes the two spins' bands the same at every k-point. None of the orders that were searched is one.", "The remaining notes are on the crystal's structure and ground state.", "Only some starts reach its moments, and DFT often gives such a metal moments that the real one lacks, so this one's may not be real."]}}